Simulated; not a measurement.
{"material": "amorphous Si₆₂Mg₃₁Ti₇ oxide", "family": "silicate, aluminate and oxynitride glasses", "design": {"Al": 0, "Mg": 31, "Sr": 0, "La": 0, "Y": 0, "Sc": 0, "Ta": 0, "Ti": 7, "nitrogen": 0}, "nominal_atomic_percent": {"Si": 23.05, "Mg": 11.52, "Ti": 2.6, "O": 62.83}, "method": "One small cell of this glass, which a learned potential quenched from the melt. r²SCAN in the DFT code relaxed the atoms without spin, in a cell whose volume the potential had set, and HSE06 was run on the result. A gap lies between a cell's highest filled and lowest empty levels at Γ, so tail and defect states count. The formation energy is from the elements' crystals and O₂ and N₂ molecules, with no correction. The quench is many orders of magnitude faster than any real melt's, and the glass has no hydrogen or pores, so a deposited film may be denser or lighter. This composition may crystallise or unmix when it is really melted.", "check_against_measurements": "None of these values has been checked against measurements.", "atoms_in_the_cell": {"Mg": 9, "O": 49, "Si": 18, "Ti": 2}, "shows_crystalline_order": false, "formation_energy_ev_per_atom": -2.933, "r2scan_gap_ev": 2.921, "hse06_gap_ev": 4.289, "relaxation": {"converged": true, "steps": 9, "energy_change_ev": -0.116, "largest_force_left_ev_per_angstrom": 0.018}, "structure_from_the_learned_potential": {"cubic_cell_side_angstrom": 10.227, "positions_angstrom": {"Mg": [[8.789, 3.655, 2.46], [3.395, 1.927, 5.76], [6.477, 2.215, 3.67], [9.874, 8.794, 5.537], [1.025, 0.08, 10.038], [7.427, 6.331, 8.519], [0.172, 7.746, 8.435], [8.37, 9.767, 9.089], [1.508, 3.352, 4.053]], "O": [[10.182, 0.3, 4.754], [9.434, 6.059, 8.912], [6.669, 2.12, 7.582], [5.03, 9.166, 0.823], [3.961, 2.984, 8.318], [8.196, 3.872, 8.759], [9.962, 0.996, 8.795], [4.997, 4.969, 2.262], [4.445, 8.165, 8.749], [9.809, 2.357, 6.49], [5.137, 5.313, 4.881], [9.491, 4.335, 0.815], [5.964, 9.227, 3.314], [7.259, 0.455, 0.043], [2.975, 3.788, 5.312], [0.584, 9.97, 1.934], [6.765, 6.733, 3.276], [3.723, 5.01, 9.988], [3.228, 8.648, 6.463], [0.386, 7.354, 2.059], [0.812, 7.493, 6.54], [5.546, 6.675, 0.391], [7.108, 4.124, 3.587], [9.776, 8.798, 10.172], [3.194, 6.753, 1.717], [8.846, 8.853, 7.281], [9.836, 2.817, 3.945], [1.901, 1.841, 7.442], [7.742, 2.066, 2.125], [5.887, 4.626, 8.426], [5.299, 1.674, 5.314], [1.436, 4.99, 3.087], [7.781, 1.478, 5.169], [2.468, 1.388, 10.064], [3.72, 5.415, 7.236], [3.388, 9.799, 2.798], [6.509, 9.857, 6.651], [0.471, 3.635, 8.671], [8.396, 8.67, 2.34], [5.433, 1.206, 2.026], [7.97, 8.476, 4.894], [6.855, 7.058, 6.831], [2.254, 1.518, 4.182], [1.886, 8.943, 8.768], [1.565, 8.427, 4.306], [2.815, 6.426, 4.996], [7.055, 8.189, 9.324], [6.194, 2.788, 10.206], [3.889, 0.408, 7.978]], "Si": [[4.341, 5.823, 1.044], [5.577, 8.158, 9.918], [4.897, 9.882, 2.244], [3.326, 9.08, 8.06], [3.716, 5.162, 5.613], [9.548, 4.52, 9.472], [9.434, 1.722, 5.047], [9.826, 8.666, 1.559], [3.062, 1.671, 8.642], [4.241, 4.568, 8.52], [7.258, 8.253, 3.414], [6.03, 5.294, 3.511], [7.414, 8.486, 6.517], [6.522, 1.203, 6.251], [2.146, 7.742, 5.709], [6.744, 1.584, 0.979], [0.337, 2.191, 7.912], [6.737, 3.237, 8.755]], "Ti": [[1.699, 0.001, 3.455], [1.821, 6.63, 2.923]]}}, "structure_relaxed_by_dft": {"cubic_cell_side_angstrom": 10.227, "positions_angstrom": {"Mg": [[8.767, 3.654, 2.439], [3.372, 1.953, 5.794], [6.468, 2.211, 3.635], [9.872, 8.825, 5.574], [1.027, 0.059, 10.066], [7.545, 6.299, 8.438], [0.289, 7.738, 8.482], [8.39, 9.725, 9.109], [1.5, 3.36, 4.011]], "O": [[10.177, 0.302, 4.727], [9.575, 6.081, 8.915], [6.736, 2.152, 7.573], [5.069, 9.136, 0.797], [3.903, 2.968, 8.311], [8.144, 4.102, 8.691], [9.949, 0.941, 8.811], [4.938, 4.968, 2.301], [4.52, 8.135, 8.734], [9.783, 2.3, 6.501], [5.113, 5.279, 4.92], [9.458, 4.32, 0.788], [5.953, 9.262, 3.3], [7.246, 0.421, 0.019], [2.923, 3.801, 5.309], [0.563, 9.981, 1.96], [6.702, 6.747, 3.314], [3.688, 4.983, 10.002], [3.273, 8.643, 6.495], [0.347, 7.35, 2.145], [0.837, 7.539, 6.539], [5.533, 6.634, 0.42], [7.072, 4.127, 3.566], [9.814, 8.776, 10.206], [3.158, 6.751, 1.699], [8.83, 8.855, 7.283], [9.835, 2.835, 3.943], [1.885, 1.77, 7.441], [7.759, 2.04, 2.116], [5.816, 4.62, 8.384], [5.287, 1.714, 5.338], [1.415, 5.02, 3.074], [7.77, 1.488, 5.127], [2.427, 1.394, 10.082], [3.641, 5.406, 7.256], [3.389, 9.826, 2.72], [6.521, 9.889, 6.646], [0.426, 3.57, 8.681], [8.353, 8.656, 2.318], [5.437, 1.218, 1.967], [7.961, 8.504, 4.889], [6.846, 7.075, 6.81], [2.247, 1.513, 4.178], [1.942, 8.927, 8.807], [1.628, 8.484, 4.325], [2.801, 6.441, 4.989], [7.119, 8.09, 9.347], [6.305, 2.826, 10.192], [3.908, 0.4, 8.038]], "Si": [[4.311, 5.805, 1.055], [5.636, 8.097, 9.921], [4.916, 9.897, 2.19], [3.379, 9.064, 8.094], [3.675, 5.168, 5.633], [9.57, 4.542, 9.459], [9.427, 1.719, 5.031], [9.811, 8.657, 1.59], [3.028, 1.639, 8.665], [4.193, 4.549, 8.527], [7.231, 8.267, 3.424], [5.992, 5.294, 3.536], [7.407, 8.503, 6.516], [6.537, 1.237, 6.244], [2.176, 7.775, 5.721], [6.782, 1.577, 0.941], [0.315, 2.132, 7.92], [6.755, 3.3, 8.721]], "Ti": [[1.724, 10.224, 3.441], [1.828, 6.648, 2.935]]}}, "run_times": ["a learned potential's quench at 7 K/ps in LAMMPS, 4 melts to a run, 4 runs (398 to 401 atoms): 3,103 to 3,426 s each on 4 vCPUs (AMD EPYC).", "a learned potential's quench of 6 small cells in LAMMPS (78 atoms): 155 s on 4 vCPUs (AMD EPYC).", "r²SCAN relaxation, 6 runs (78 atoms): 21 to 88 s each on 16 vCPUs (AMD EPYC, Intel Xeon).", "r²SCAN single point, 6 runs (78 atoms): 5 to 12 s each on 16 vCPUs (AMD EPYC, Intel Xeon).", "HSE06 single point, 6 runs (78 atoms): 14 to 20 s each on 16 vCPUs (AMD EPYC, Intel Xeon)."]}